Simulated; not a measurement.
{"material": "I4/mmm TiAl₃(101) on Fm-3m K₂Te(111)", "family": "metals on semiconductors and insulators", "design": {"substrate": "K2Te", "film": "TiAl3", "fit": 1}, "method": "One abrupt interface between two stoichiometric slabs in vacuum, at 0 K, with the film strained to the substrate. Indices are on the axes of each space group's standard setting. Each crystal was relaxed beforehand in r²SCAN+rVV10 in VASP. The learned potential PET-MAD ranked its faces and endings, and with D3 chose the arrangement, and but for magnetic metals and some other magnets set the film's thinning and inner displacements and each slab's far face, which DFT holds as they are. r²SCAN+rVV10 in our DFT code (PAW, 480 eV, dipole correction) relaxed up to 6 Å on each side of the interface, and the same atoms of each slab alone, for up to three pairs of endings. The values are those of the pair with the highest work of separation less the cost of its two cuts, which is the potential's less what the bare slabs gain in DFT. Band edges are those of the unstrained bulk crystals in HSE06, plus any spin–orbit shift from r²SCAN in VASP, lined up by the atoms' potentials in each slab's middle, and followed to the interface along any field there.", "check_against_measurements": {"summary": "The barriers were compared with published measurements on 249 pairs, whatever face was measured and with a pair's two barriers related by its measured gap, and were 0.45 eV off for electrons and 0.53 for holes (root mean square), with the largest misses on wide gaps. Their differences between two substrates under one metal beat predicting none, though for electrons only narrowly without the gaps of over 5 eV, but those between two metals on one substrate didn't: they were 0.44 eV off against 0.38, though 70% of those measured at 0.2 eV or more had the right sign. The works were compared with those of 62 pairs, mostly from liquid drops on ceramics or glass and then raised by 28% (the median by which the solid metals' calculated surface energies exceed their liquids' measured surface tensions), and were 0.76 J/m² too high on average, most of all on nitrides, SiC and diamond, and their differences were worse than predicting none (1.04 against 0.54 J/m²). The dipole is unchecked. Where two metals' barriers were calculated to differ by 0.65 eV or more, the measured difference was typically a third of that, so a ranking of metals is the calculation's, and may not hold in real contacts. The 25 electron barriers that were calculated at 0.6 eV or less, with 1.5 eV or more for holes, were 0.5 eV too low on average. About a fifth of the library was added after this comparison: most of its magnets, ordered alloys and semimetals, every crystal of over 24 atoms, and those with Pr, Nd or a noble gas. Eleven electron barriers with those metals, seven of them Cr's, were then 0.77 eV off, or 0.43 without Cr on BN, which was 2.2 eV too low. Three more were stopped unfinished.", "properties": {"electron barrier": {"bar": "missed, with an error in a change of substrate of 0.63 eV, against a bar of 0.40 and 1.31 for predicting no change", "least_change_taken_as_resolved": "0.65 eV"}, "hole barrier": {"bar": "missed, with an error in a change of substrate of 0.80 eV, against a bar of 0.40 and 1.71 for predicting no change", "least_change_taken_as_resolved": "0.8 eV"}}, "failed": {"a barrier's change between two metals on one substrate": "an error of 0.44 eV, against a bar of 0.40 and 0.38 for predicting no change", "work of separation": "an error in a change of 1.04 J/m², against a bar of 0.45 and 0.54 for predicting no change"}}, "known_limit": "Against measurements of liquid metals on crystals with a gap, this method's works of separation did worse than predicting no change. They are those of ideal, clean faces, and can be many times the measured ones, above all on diamond, SiC and nitrides. Our DFT code often warns that a k-mesh, which is shifted off Γ, lacks the crystal's symmetry. For 107 bulk crystals with that warning, the HSE06 gaps were within 0.1 eV of VASP's. Its effect on the slabs is untested.", "warnings": ["Nothing tests how far the two crystals would react in time, or whether this interface could be grown. Other faces, endings or oxygen contents can give very different values."], "caution": "Some of these results are doubtful; see the notes after them.", "substrate": {"formula": "K2Te", "space_group": "Fm-3m", "lattice_lengths_A": [8.131, 8.131, 8.131], "face": "(111)", "cells_in_the_ending": 1, "outer_planes_before_relaxing": "K, Te at 1.2 Å, K at 2.3 Å", "on_the_relaxed_bare_face": "each element's outermost atom lies at a depth of 0.0 Å for K and 1.1 Å for Te", "hse06_gap_eV": 2.78, "r2scan_rvv10_gap_without_spin_orbit_coupling_eV": 2.53, "spin_orbit_coupling_included": true, "bare_ionisation_energy_eV": 3.88, "bare_electron_affinity_eV": 1.1}, "film": {"formula": "TiAl3", "space_group": "I4/mmm", "lattice_lengths_A": [3.816, 3.816, 8.548], "face": "(101)", "cells_in_the_ending": 1, "outer_planes_before_relaxing": "Al, Al at 0.9 Å, Ti at 1.7 Å, Al at 2.6 Å", "on_the_relaxed_bare_face": "each element's outermost atom lies at a depth of 0.0 Å for Al and 1.6 Å for Ti", "note": "The lattice lengths are the unstrained crystal's, and the bare levels the strained film's.", "bare_work_function_eV": 4.07}, "fit": "8 cells of TiAl₃(101) on 5 of K₂Te(111), with [11-1] along [1-21], in 143.1 Å² and 188 atoms; the film is strained by +3.1% and −2.8% in the plane and +0.2% along its normal", "values": {"electron_barrier_eV": 0.78, "hole_barrier_eV": 2.01, "work_of_separation_J_per_m2": 0.44, "shortest_distance_across_A": 2.65, "interface_dipole_eV": 2.19}, "standard_errors": {}, "definitions": {"electron_barrier_eV": "The substrate's conduction edge less the Fermi level.", "hole_barrier_eV": "The Fermi level less the substrate's valence edge.", "work_of_separation_J_per_m2": "The energy to part the interface into two relaxed slabs, with the film still strained.", "shortest_distance_across_A": "The shortest distance between an atom of the substrate and one of the film.", "interface_dipole_eV": "How far joining raises the film's levels against the substrate's, from where a common vacuum level puts them."}, "search": ["the learned potential PET-MAD, with D3's dispersion, relaxed 32 placings of 2 pairs of endings, and has a work of separation of 0.49 J/m² for this one", "K₂Te ends, before relaxing and in one cell of its face, in K, Te at 1.2 Å, K at 2.3 Å", "TiAl₃ ends, before relaxing and in one cell of its face, in Al, Al at 0.9 Å, Ti at 1.7 Å, Al at 2.6 Å"], "other_endings": ["in the same DFT with TiAl₃ ending in Al, Ti at 0.9 Å, Al at 1.7 Å, Al at 2.6 Å, which ranks 0.07 J/m² behind: electron barrier 0.16 eV, hole barrier 2.62 eV, dipole +3.21 eV and work of separation 0.36 J/m², with a bare work function of 4.47 eV for TiAl₃ and Al–Te nearest across (its joined cell's furthest atom, of K, moved 1.76 Å; less sure, for charge in r²SCAN's own bands and a rearranged joined cell)"], "bonding": "shortest distance across 2.65 Å (Al–Te, the film's atom first); contacts within 1.17 times their covalent radii and 0.7 Å of both atoms' shortest: Al–Te 1.4 per nm² at 2.65–2.94 Å, Al–K 8.4 per nm² at 3.11–3.77 Å, Ti–K 1.4 per nm² at 3.91–4.06 Å", "structure": {"cell_A": [[0.0, 9.959, 0.0], [-14.374, -4.979, 0.0], [0.0, 0.0, 44.8]], "symbols": "K Te K K Te K K Te K K Te K K Te K K Te K K Te K K Te K K Te K K Te K K Te K K Te K K Te K K Te K K Te K K Te K K Te K K Te K K Te K K Te K Al Ti Al Al Al Ti Al Al Al Ti Al Al Al Ti Al Al Al Ti Al Al Al Ti Al Al Al Ti Al Al Al Ti Al Al Al Ti Al Al Al Ti Al Al Al Ti Al Al Al Ti Al Al Al Ti Al Al Al Ti Al Al Al Ti Al Al Al Ti Al Al Al Ti Al Al Al Ti Al Al Al Ti Al Al Al Ti Al Al Al Ti Al Al Al Ti Al Al Al Ti Al Al Al Ti Al Al Al Ti Al Al Al Ti Al Al Al Ti Al Al Al Ti Al Al Al Ti Al Al Al Ti Al Al Al Ti Al Al Al Ti Al Al", "substrate_atoms": 60, "positions_from_the_learned_potential_A": [[-11.5, 3.32, 6.7], [-11.5, 0.0, 7.81], [-8.62, 1.67, 9.02], [-11.5, 0.0, 11.35], [-8.62, 1.66, 12.53], [-11.5, 3.32, 13.7], [-8.62, 1.66, 16.05], [-11.5, 3.32, 17.22], [-11.5, 0.0, 18.39], [-11.43, 3.34, 20.84], [-11.51, 0.1, 22.11], [-8.58, 1.6, 23.51], [-5.75, 3.32, 6.7], [-5.75, 0.0, 7.81], [-2.87, 1.67, 9.02], [-5.75, 0.0, 11.35], [-2.87, 1.66, 12.53], [-5.75, 3.32, 13.7], [-2.87, 1.66, 16.05], [-5.75, 3.32, 17.22], [-5.75, 0.0, 18.39], [-5.74, 3.31, 20.78], [-5.78, 0.01, 21.73], [-2.62, 1.58, 22.98], [-8.63, -1.66, 6.7], [-8.62, 4.98, 7.81], [-5.74, 6.65, 9.02], [-8.62, 4.98, 11.35], [-5.75, 6.64, 12.53], [-8.62, -1.66, 13.7], [-5.75, 6.64, 16.05], [-8.62, -1.66, 17.22], [-8.62, 4.98, 18.39], [-8.69, -1.6, 20.81], [-8.67, 5.11, 22.15], [-5.67, 6.4, 22.62], [-0.0, 3.32, 6.7], [-14.37, -4.98, 7.81], [-11.49, -3.31, 9.02], [0.0, 0.0, 11.35], [-11.5, -3.32, 12.53], [0.0, 3.32, 13.7], [-11.5, -3.32, 16.05], [0.0, 3.32, 17.22], [0.0, 0.0, 18.39], [-0.02, 3.27, 20.67], [-14.34, 4.88, 21.78], [-11.7, -3.16, 22.74], [-2.88, 8.3, 6.7], [-2.87, 4.98, 7.81], [-14.37, 1.67, 9.02], [-2.87, 4.98, 11.35], [0.0, 6.64, 12.53], [-2.87, 8.3, 13.7], [0.0, 6.64, 16.05], [-2.87, 8.3, 17.22], [-2.87, 4.98, 18.39], [-2.82, 8.22, 20.74], [-2.8, 4.84, 21.78], [-0.09, 6.63, 22.87], [-6.89, 2.65, 38.1], [-7.99, 5.27, 37.31], [-5.42, 4.09, 36.47], [-6.47, 6.6, 35.55], [-7.53, 4.17, 34.71], [-4.96, 2.97, 33.83], [-6.0, 5.52, 32.97], [-7.05, 3.08, 32.09], [-8.11, 5.62, 31.22], [-5.54, 4.42, 30.36], [-6.59, 6.96, 29.48], [-7.64, 4.52, 28.62], [-5.1, 3.36, 27.77], [-6.14, 5.86, 26.84], [-7.29, 3.54, 26.07], [-8.37, 5.91, 25.0], [-6.89, -2.33, 38.1], [-7.99, 0.29, 37.31], [-5.42, -0.88, 36.47], [-6.47, 1.62, 35.55], [-7.53, -0.81, 34.71], [-4.96, 7.95, 33.83], [-6.0, 0.54, 32.97], [-7.05, -1.9, 32.09], [-8.11, 0.64, 31.22], [-5.55, -0.56, 30.34], [-6.59, 1.98, 29.47], [-7.65, -0.47, 28.58], [-5.13, -1.63, 27.76], [-6.15, 0.88, 26.83], [-7.25, -1.61, 25.9], [-5.59, -0.2, 24.37], [-10.48, 1.41, 38.1], [-11.59, 4.02, 37.31], [-9.02, 2.85, 36.47], [-10.06, 5.36, 35.55], [-11.12, 2.92, 34.71], [-8.56, 1.73, 33.83], [-9.59, 4.28, 32.97], [-10.64, 1.83, 32.09], [-11.7, 4.37, 31.22], [-9.13, 3.17, 30.36], [-10.16, 5.72, 29.5], [-11.23, 3.25, 28.66], [-8.72, 2.06, 27.7], [-9.74, 4.59, 26.94], [-10.9, 2.23, 26.06], [-11.9, 4.86, 25.36], [-10.48, -3.57, 38.1], [-11.59, -0.96, 37.31], [-9.02, -2.13, 36.47], [-10.06, 0.38, 35.55], [-11.12, -2.06, 34.71], [-8.56, 6.71, 33.83], [-9.59, -0.7, 32.97], [-10.64, -3.15, 32.09], [-11.7, -0.61, 31.22], [-9.14, -1.8, 30.35], [-10.16, 0.74, 29.5], [-11.23, -1.72, 28.63], [-8.69, -2.92, 27.73], [-9.76, -0.37, 26.89], [-10.73, -2.76, 26.01], [-11.76, -0.1, 25.01], [-14.08, 0.16, 38.1], [-0.81, 7.76, 37.31], [-12.61, 1.6, 36.47], [-13.66, 4.11, 35.55], [-0.34, 6.66, 34.71], [-12.15, 0.48, 33.83], [-13.18, 3.03, 32.97], [-14.24, 0.59, 32.09], [-0.92, 8.11, 31.22], [-12.73, 1.93, 30.39], [-13.76, 4.48, 29.52], [-0.43, 7.01, 28.67], [-12.25, 0.82, 27.82], [-13.35, 3.39, 26.96], [-14.19, 1.01, 26.1], [-1.13, 8.9, 25.28], [-14.08, -4.82, 38.1], [-0.81, 2.78, 37.31], [-12.61, -3.37, 36.47], [-13.66, -0.87, 35.55], [-0.34, 1.68, 34.71], [-12.15, 5.46, 33.83], [-13.18, -1.95, 32.97], [-14.24, -4.39, 32.09], [-0.92, 3.13, 31.22], [-12.73, -3.04, 30.38], [-13.77, -0.5, 29.5], [-0.43, 2.06, 28.61], [-12.27, -4.13, 27.81], [-13.29, -1.57, 26.83], [-14.27, -3.9, 26.0], [-1.19, 3.98, 25.26], [-3.3, 3.9, 38.1], [-4.4, 6.51, 37.31], [-1.83, 5.34, 36.47], [-2.88, 7.85, 35.55], [-3.94, 5.41, 34.71], [-1.37, 4.22, 33.83], [-2.4, 6.76, 32.97], [-3.46, 4.32, 32.09], [-4.52, 6.86, 31.22], [-1.96, 5.67, 30.36], [-2.99, 8.22, 29.48], [-4.04, 5.79, 28.6], [-1.5, 4.59, 27.79], [-2.42, 7.11, 26.87], [-3.63, 4.81, 25.95], [-4.59, 7.49, 25.33], [-3.3, -1.08, 38.1], [-4.4, 1.53, 37.31], [-1.83, 0.36, 36.47], [-2.88, 2.87, 35.55], [-3.94, 0.43, 34.71], [-1.37, 9.2, 33.83], [-2.4, 1.79, 32.97], [-3.46, -0.66, 32.09], [-4.52, 1.88, 31.22], [-1.95, 0.7, 30.36], [-2.99, 3.23, 29.48], [-4.04, 0.82, 28.61], [-1.46, -0.38, 27.81], [-2.53, 2.17, 26.81], [-3.52, -0.23, 26.07], [-4.97, 2.65, 25.23]], "relaxed_positions_A": [[-11.5, 3.32, 6.7], [-11.5, 0.0, 7.81], [-8.62, 1.67, 9.02], [-11.5, 0.0, 11.35], [-8.62, 1.66, 12.53], [-11.5, 3.32, 13.7], [-8.62, 1.66, 16.05], [-11.5, 3.32, 17.22], [-11.5, 0.0, 18.39], [-11.44, 3.34, 20.85], [-11.53, 0.1, 22.1], [-8.61, 1.64, 23.53], [-5.75, 3.32, 6.7], [-5.75, 0.0, 7.81], [-2.87, 1.67, 9.02], [-5.75, 0.0, 11.35], [-2.87, 1.66, 12.53], [-5.75, 3.32, 13.7], [-2.87, 1.66, 16.05], [-5.75, 3.32, 17.22], [-5.75, 0.0, 18.39], [-5.78, 3.32, 20.8], [-5.78, 0.02, 21.75], [-2.62, 1.61, 22.96], [-8.63, -1.66, 6.7], [-8.62, 4.98, 7.81], [-5.74, 6.65, 9.02], [-8.62, 4.98, 11.35], [-5.75, 6.64, 12.53], [-8.62, -1.66, 13.7], [-5.75, 6.64, 16.05], [-8.62, -1.66, 17.22], [-8.62, 4.98, 18.39], [-8.71, -1.59, 20.86], [-8.69, 5.1, 22.12], [-5.69, 6.4, 22.62], [-0.0, 3.32, 6.7], [-14.37, -4.98, 7.81], [-11.49, -3.31, 9.02], [0.0, 0.0, 11.35], [-11.5, -3.32, 12.53], [0.0, 3.32, 13.7], [-11.5, -3.32, 16.05], [0.0, 3.32, 17.22], [0.0, 0.0, 18.39], [-0.01, 3.29, 20.7], [-14.36, 4.9, 21.73], [-11.69, -3.16, 22.74], [-2.88, 8.3, 6.7], [-2.87, 4.98, 7.81], [-14.37, 1.67, 9.02], [-2.87, 4.98, 11.35], [0.0, 6.64, 12.53], [-2.87, 8.3, 13.7], [0.0, 6.64, 16.05], [-2.87, 8.3, 17.22], [-2.87, 4.98, 18.39], [-2.83, 8.23, 20.75], [-2.82, 4.86, 21.72], [-0.12, 6.64, 22.86], [-6.88, 2.63, 38.15], [-7.98, 5.25, 37.36], [-5.41, 4.07, 36.53], [-6.46, 6.58, 35.61], [-7.52, 4.15, 34.76], [-4.95, 2.95, 33.88], [-5.99, 5.5, 33.02], [-7.04, 3.06, 32.15], [-8.1, 5.6, 31.27], [-5.54, 4.41, 30.39], [-6.58, 6.94, 29.52], [-7.63, 4.52, 28.65], [-5.09, 3.35, 27.78], [-6.13, 5.86, 26.84], [-7.26, 3.51, 26.1], [-8.41, 5.94, 25.04], [-6.88, -2.35, 38.15], [-7.98, 0.27, 37.36], [-5.41, -0.9, 36.53], [-6.46, 1.6, 35.61], [-7.52, -0.83, 34.76], [-4.95, 7.93, 33.88], [-5.99, 0.52, 33.02], [-7.04, -1.92, 32.15], [-8.1, 0.62, 31.27], [-5.55, -0.57, 30.37], [-6.58, 1.96, 29.5], [-7.65, -0.47, 28.6], [-5.12, -1.66, 27.78], [-6.14, 0.86, 26.83], [-7.27, -1.64, 25.93], [-5.61, -0.19, 24.39], [-10.48, 1.39, 38.15], [-11.58, 4.0, 37.36], [-9.01, 2.83, 36.53], [-10.05, 5.34, 35.61], [-11.11, 2.9, 34.76], [-8.55, 1.71, 33.88], [-9.58, 4.25, 33.02], [-10.64, 1.81, 32.15], [-11.69, 4.35, 31.27], [-9.13, 3.16, 30.39], [-10.16, 5.7, 29.54], [-11.23, 3.26, 28.68], [-8.72, 2.04, 27.71], [-9.75, 4.6, 26.96], [-10.86, 2.25, 26.07], [-11.91, 4.91, 25.38], [-10.48, -3.59, 38.15], [-11.58, -0.98, 37.36], [-9.01, -2.15, 36.53], [-10.05, 0.36, 35.61], [-11.11, -2.08, 34.76], [-8.55, 6.69, 33.88], [-9.58, -0.72, 33.02], [-10.64, -3.17, 32.15], [-11.69, -0.63, 31.27], [-9.13, -1.81, 30.39], [-10.15, 0.72, 29.53], [-11.22, -1.71, 28.65], [-8.69, -2.92, 27.77], [-9.76, -0.37, 26.87], [-10.71, -2.76, 26.04], [-11.78, -0.02, 25.02], [-14.07, 0.14, 38.15], [-0.8, 7.74, 37.36], [-12.6, 1.58, 36.53], [-13.65, 4.09, 35.61], [-0.33, 6.64, 34.76], [-12.14, 0.46, 33.88], [-13.17, 3.01, 33.02], [-14.23, 0.57, 32.15], [-0.91, 8.09, 31.27], [-12.73, 1.92, 30.42], [-13.76, 4.47, 29.56], [-0.43, 7.01, 28.69], [-12.23, 0.81, 27.83], [-13.35, 3.39, 26.97], [-14.21, 1.01, 26.12], [-1.15, 8.88, 25.28], [-14.07, -4.84, 38.15], [-0.8, 2.76, 37.36], [-12.6, -3.39, 36.53], [-13.65, -0.89, 35.61], [-0.33, 1.66, 34.76], [-12.14, 5.44, 33.88], [-13.17, -1.97, 33.02], [-14.23, -4.41, 32.15], [-0.91, 3.11, 31.27], [-12.72, -3.06, 30.41], [-13.75, -0.52, 29.53], [-0.43, 2.06, 28.64], [-12.27, -4.13, 27.83], [-13.27, -1.58, 26.84], [-14.28, -3.93, 26.03], [-1.16, 3.95, 25.28], [-3.29, 3.88, 38.15], [-4.39, 6.49, 37.36], [-1.82, 5.32, 36.53], [-2.87, 7.83, 35.61], [-3.93, 5.39, 34.76], [-1.36, 4.2, 33.88], [-2.39, 6.74, 33.02], [-3.45, 4.3, 32.15], [-4.51, 6.84, 31.27], [-1.95, 5.65, 30.39], [-2.98, 8.2, 29.52], [-4.03, 5.79, 28.63], [-1.49, 4.58, 27.81], [-2.42, 7.1, 26.89], [-3.6, 4.76, 25.96], [-4.58, 7.53, 25.3], [-3.29, -1.1, 38.15], [-4.39, 1.51, 37.36], [-1.82, 0.34, 36.53], [-2.87, 2.85, 35.61], [-3.93, 0.41, 34.76], [-1.36, 9.18, 33.88], [-2.39, 1.77, 33.02], [-3.45, -0.68, 32.15], [-4.51, 1.86, 31.27], [-1.94, 0.68, 30.4], [-2.98, 3.21, 29.52], [-4.04, 0.82, 28.64], [-1.45, -0.39, 27.84], [-2.51, 2.16, 26.83], [-3.51, -0.22, 26.11], [-4.97, 2.62, 25.24]], "largest_force_eV_per_A": 0.019}, "notes_on_the_results": {"warnings": ["The joined cell has rearranged, moving an atom of Al in TiAl₃ by 3.0 Å, and another search could end elsewhere."]}, "run_times": ["structure search with the learned potential PET-MAD and D3 (188 atoms): 408 s on 16 vCPUs (AMD EPYC).", "r²SCAN+rVV10 potentials and edges of a bulk crystal in our DFT code (3 atoms): 7 s on 16 vCPUs (AMD EPYC).", "HSE06 band edges of a bulk crystal in our DFT code (3 atoms): 6 s on 16 vCPUs (AMD EPYC).", "r²SCAN+rVV10 relaxation of a slab in our DFT code, 5 runs (60 to 188 atoms): 67 to 632 s each on 16 vCPUs (Intel Xeon).", "r²SCAN+rVV10 single point of a slab in our DFT code, 5 runs (60 to 188 atoms): 72 to 564 s each on 16 vCPUs (AMD EPYC, Intel Xeon)."]}